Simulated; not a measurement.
{"series": "The Σ15 (5-12)[11-2] symmetric tilt boundary in CsCl type crystals", "what_changes": "the crystal", "about": "These values are gathered from the members' own records, and the series may have further members that aren't given here. A pair of members is compared in the methods that have both. The methods disagree on it if two put it in opposite orders, each by more than any stated margin, and it's otherwise too close to tell if one is within that margin. Signs are counted likewise. A percentage is null where the mean size is within the margin. Agreement between methods doesn't show that they're right.", "quantities": [{"quantity": "the boundary's energy, in J/m²", "methods_and_checks": [{"for": ["CoAl"], "about": "DFT at 0 K in the DFT code, on the lowest form that a search with potentials found, but for any that was set aside. The boundary has the crystal's own composition. The parted faces keep the boundary's repeat, with no larger reconstruction, and may keep part of the boundary. A larger repeat or a further search may find a weaker cut. Our energies of conducting compounds' boundaries have no lab check, as we found no usable measurement."}, {"for": ["IrAl", "NiAl", "RuAl"], "about": "DFT at 0 K in the DFT code, on the lowest form that a search with potentials found, but for any that was set aside. r²SCAN relaxed it, and PBEsol and RPBE are single points, scaled to their own bulk volumes. The boundary has the crystal's own composition. The parted faces keep the boundary's repeat, with no larger reconstruction, and may keep part of the boundary. A larger repeat or a further search may find a weaker cut. Our energies of conducting compounds' boundaries have no lab check, as we found no usable measurement."}], "members": [{"member": "CoAl"}, {"member": "IrAl", "r²SCAN": 1.576, "PBEsol": 1.533, "RPBE": 1.339}, {"member": "NiAl", "r²SCAN": 1.268, "PBEsol": 1.171, "RPBE": 1.051}, {"member": "RuAl", "r²SCAN": 1.732, "PBEsol": 1.703, "RPBE": 1.526}]}, {"quantity": "the work of separation, in J/m²", "methods_and_checks": [{"for": ["CoAl"], "about": "DFT at 0 K in the DFT code, on the lowest form that a search with potentials found, but for any that was set aside. The boundary has the crystal's own composition. The parted faces keep the boundary's repeat, with no larger reconstruction, and may keep part of the boundary. A larger repeat or a further search may find a weaker cut. Our energies of conducting compounds' boundaries have no lab check, as we found no usable measurement."}, {"for": ["IrAl", "NiAl", "RuAl"], "about": "DFT at 0 K in the DFT code, on the lowest form that a search with potentials found, but for any that was set aside. r²SCAN relaxed it, and PBEsol and RPBE are single points, scaled to their own bulk volumes. The boundary has the crystal's own composition. The parted faces keep the boundary's repeat, with no larger reconstruction, and may keep part of the boundary. A larger repeat or a further search may find a weaker cut. Our energies of conducting compounds' boundaries have no lab check, as we found no usable measurement."}], "members": [{"member": "CoAl"}, {"member": "IrAl", "r²SCAN": 3.55, "PBEsol": 3.76, "RPBE": 2.95}, {"member": "NiAl", "r²SCAN": 3.45, "PBEsol": 3.62, "RPBE": 2.76}, {"member": "RuAl", "r²SCAN": 3.47, "PBEsol": 3.81, "RPBE": 3.04}]}, {"quantity": "the excess volume, in Å³/Å²", "methods_and_checks": [{"for": ["CoAl"], "about": "DFT at 0 K in the DFT code, on the lowest form that a search with potentials found, but for any that was set aside. The boundary has the crystal's own composition. The parted faces keep the boundary's repeat, with no larger reconstruction, and may keep part of the boundary. A larger repeat or a further search may find a weaker cut. Our energies of conducting compounds' boundaries have no lab check, as we found no usable measurement."}, {"for": ["IrAl", "NiAl", "RuAl"], "about": "DFT at 0 K in the DFT code, on the lowest form that a search with potentials found, but for any that was set aside. r²SCAN relaxed it, and PBEsol and RPBE are single points, scaled to their own bulk volumes. The boundary has the crystal's own composition. The parted faces keep the boundary's repeat, with no larger reconstruction, and may keep part of the boundary. A larger repeat or a further search may find a weaker cut. Our energies of conducting compounds' boundaries have no lab check, as we found no usable measurement."}], "members": [{"member": "CoAl"}, {"member": "IrAl", "r²SCAN": 0.51}, {"member": "NiAl", "r²SCAN": 0.32}, {"member": "RuAl", "r²SCAN": 0.31}]}]}